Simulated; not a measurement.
{"series": "Adsorption of the chlorosilanes on bare anatase TiO₂(101)", "what_changes": "the number of Cl", "about": "These values are gathered from the members' own records, and the series may have further members that aren't given here. A pair of members is compared in the methods that have both. The methods disagree on it if two put it in opposite orders, each by more than any stated margin, and it's otherwise too close to tell if one is within that margin. Signs are counted likewise. A percentage is null where the mean size is within the margin. Agreement between methods doesn't show that they're right.", "quantities": [{"quantity": "adsorption energy, in eV", "methods_and_checks": ["Plane-wave PAW DFT, with one adsorbate in a periodic slab's cell. A learned potential proposed the poses, r²SCAN+rVV10 relaxed the best, and the other functionals took its lowest structure, which they relaxed again on metals and left as it was elsewhere, so another form may be lower in them. Each value is for the lowest structure found in which the adsorbate stays whole, counted from the clean slab and the free adsorbate, and is negative for binding. A member that reacted in every start, or in effect in its lowest structure, is missing. Reactions weren't searched for and no barrier was calculated, so a member with no remark on a lower product may be only metastable too. Members can also differ in their cell, as each one's coverage shows, and unlike surfaces in their slab's thickness and in how fully they're ended."], "members": [{"member": "SiH4", "note": "0.9 per nm²; H partly bonded to the surface's Ti at 2.25 Å; its class is unchecked against measurements", "r²SCAN+rVV10": -0.34, "rev-vdW-DF2": -0.28, "RPBE-D3": -0.3, "HSE06-D3": -0.43, "ωB97M-V": -0.35}, {"member": "SiH3Cl", "note": "0.9 per nm²; Cl bonded to the surface's Ti at 2.85 Å; the search also met a lower product of a reaction, at -1.23 eV in r²SCAN+rVV10; its class is unchecked against measurements", "r²SCAN+rVV10": -0.57, "rev-vdW-DF2": -0.46, "RPBE-D3": -0.48, "HSE06-D3": -0.65, "ωB97M-V": -0.6}, {"member": "SiH2Cl2", "note": "0.9 per nm²; Cl bonded to the surface's Ti at 2.95 Å; the search also met a lower product of a reaction, at -1.56 eV in r²SCAN+rVV10; its class is unchecked against measurements", "r²SCAN+rVV10": -0.74, "rev-vdW-DF2": -0.59, "RPBE-D3": -0.56, "HSE06-D3": -0.85, "ωB97M-V": -0.79}, {"member": "SiHCl3", "note": "0.9 per nm²; Cl bonded to the surface's Ti at 2.97 Å; the search also met a lower product of a reaction, at -1.78 eV in r²SCAN+rVV10; its class is unchecked against measurements", "r²SCAN+rVV10": -0.72, "rev-vdW-DF2": -0.57, "RPBE-D3": -0.57, "HSE06-D3": -0.85, "ωB97M-V": -0.78}, {"member": "SiCl4", "note": "0.9 per nm²; Cl partly bonded to the surface's Ti at 3.03 Å; the search also met a lower product of a reaction, at -1.64 eV in r²SCAN+rVV10; its class is unchecked against measurements", "r²SCAN+rVV10": -0.66, "rev-vdW-DF2": -0.51, "RPBE-D3": -0.52, "HSE06-D3": -0.81, "ωB97M-V": -0.71}], "agreement": {"margin": 0.05, "all methods": {"on_each_member's_sign": {"agree": 5, "disagree": 0}, "on_each_pair's_order": {"agree": 6, "disagree": 0, "too_close_to_tell": 4}}, "rev-vdW-DF2 against r²SCAN+rVV10": {"on_each_member's_sign": {"agree": 5, "disagree": 0}, "on_each_pair's_order": {"agree": 8, "disagree": 0, "too_close_to_tell": 2}, "mean_difference": 0.124, "mean_absolute_difference_as_percent_of_the_mean_size": 20.5, "mean_absolute_difference_in_changes_between_members_as_percent_of_their_mean_size": 23.2}, "RPBE-D3 against r²SCAN+rVV10": {"on_each_member's_sign": {"agree": 5, "disagree": 0}, "on_each_pair's_order": {"agree": 6, "disagree": 0, "too_close_to_tell": 4}, "mean_difference": 0.12, "mean_absolute_difference_as_percent_of_the_mean_size": 19.8, "mean_absolute_difference_in_changes_between_members_as_percent_of_their_mean_size": 35.8}, "HSE06-D3 against r²SCAN+rVV10": {"on_each_member's_sign": {"agree": 5, "disagree": 0}, "on_each_pair's_order": {"agree": 7, "disagree": 0, "too_close_to_tell": 3}, "mean_difference": -0.112, "mean_absolute_difference_as_percent_of_the_mean_size": 18.5, "mean_absolute_difference_in_changes_between_members_as_percent_of_their_mean_size": 18.9}, "ωB97M-V against r²SCAN+rVV10": {"on_each_member's_sign": {"agree": 5, "disagree": 0}, "on_each_pair's_order": {"agree": 9, "disagree": 0, "too_close_to_tell": 1}, "mean_difference": -0.04, "mean_absolute_difference_as_percent_of_the_mean_size": 6.6, "mean_absolute_difference_in_changes_between_members_as_percent_of_their_mean_size": 12.6}}}]}